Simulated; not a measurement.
{"subject": "Diffusion of the O interstitial, at charge -2, along the (120) twin boundary of HfO2 (monoclinic)", "series": ["Interstitials diffusing along the (120) twin boundary of HfO2 (monoclinic), in which the moving element or its charge changes", "Diffusion of the O interstitial, at charge -2, along grain boundaries of HfO2 (monoclinic), in which the boundary changes"], "method": "Plane-wave PAW r²SCAN, at a cutoff of 540 eV, with no spin–orbit coupling, zero-point energy, tunnelling or entropy. The periodic cell has 312 sites and one defect, 10.6 Å from its images. Its size is fixed, as are the atoms at its second boundary, 16.2 Å away on one side and 13.8 Å on the other side. The perfect crystal's cell has 240 sites, and meshes that are about as dense. A learned potential proposed the defect's forms and the hops between them, some of several atoms at once, within about 4.5 Å of the boundary. An optimiser of ours then relaxed on r²SCAN's forces the forms that might be lowest, and the forms and saddles of the lowest routes, aiming at 0.03 eV/Å, on 2 k-points and with a Gaussian smearing of 0.01 eV. Those runs had no spin. Hops in which atoms pass from site to site in a ring round the cell were left out. Each relaxed hop was traced from end to end, in steps that move no atom by more than about 0.7 Å, so a short one may have no points but its ends and its top. No frequencies were calculated. Each energy is a single point on 2 k-points, with a search for lower electronic states, extrapolated from a smearing of 0.01 eV. In the hybrids that search is the program's lighter one. The other methods are such single points on r²SCAN's deciding structures, on 2 k-points, scaled to their own volume of HfO2: HSE06 (510 eV, lengths × 1), DD-PBE0 (510 eV, lengths × 1.001) and PBEsol (510 eV, lengths × 0.9974). Lengths, charges and moments are r²SCAN's. DD-PBE0 is a dielectric-dependent hybrid, whose share of exact exchange, 0.22, is one over r²SCAN's electronic permittivity of the host. The cell's charge is fixed, on a uniform background, with no correction for its images. Levels are means over the k-points, counted from the perfect crystal's valence edge. One with little share near the defect is the host's. The cell's charge bends the bands, and so shifts them by tenths of an eV or more. A route is a chain of hops that carries the defect on without end, at least partly along the named direction, and its migration barrier is its highest point over that defect's lowest form. Of the host's atoms only O was sent from site to site, so forms and routes with antisites weren't sought, though any that turned up count. They could raise or lower the barrier. The clean boundary has the crystal's composition, and a strongly bound defect may mean that a real one doesn't. Each migration barrier counts from the lowest state in its own cell, so where the boundary binds the mover it can have a higher one than the crystal and still carry more.", "known_errors": "In random cases with a gap, a second search, twice as hard and on another potential, changed the easiest direction's value by 0.14 eV on average (10% of the mean value), and by over 0.1 eV in 2 of 12, and the other direction's by 0.05 eV on average (3% of the mean value), and by over 0.1 eV in 1 of 10. In tests, mostly of metals' grain boundaries, a new search in a cell of about twice the area changed the easiest direction's value by 0.15 eV on average (8% of the mean value), and by over 0.1 eV in 7 of 12, and the other direction's by 0.13 eV on average (6% of the mean value), and by over 0.1 eV in 3 of 11. One ordered boundary or interface at 0 K isn't a real one, which is more disordered and has many routes.", "lab_check": "This sort missed its lab check, of migration barriers in oxides. The mean error of r²SCAN was 2.69 eV for 6 measured activation energies, none in HfO₂ (75% of their size, with all of ours too low). Differences between movers in one oxide were off by 2.33 eV, or 166% of their measured size. A measured one can include the cost of forming the defect, which a migration barrier doesn't.", "clean_boundary": {"method": "r²SCAN", "crystal": "monoclinic", "disorientation_deg": 54.37, "energy_J_m2": 1.531, "excess_volume_A": 0.02, "work_of_separation_J_m2": 1.97, "roomiest_hole_radius_A": 2.23, "roomiest_hole_radius_in_the_bulk_A": 2.03, "repeat_in_coincidence_cells": 1, "found_by": "A search of 2,452 trials on interatomic potentials, ranked by the learned PET-MAD, varied the grains' slide, the boundary's number of atoms and its repeat, at the crystal's composition. r²SCAN relaxed the lowest candidates, and this is the lowest of those that ended soundly, or the simplest that ties with it."}, "gap_of_the_perfect_crystal_eV": {"r²SCAN": 4.59, "HSE06": 5.68, "DD-PBE0": 6.15, "PBEsol": 4.0}, "doubts": ["Some of these results are doubtful; see the notes after them."], "in_the_perfect_crystal": [{"defect": "the O interstitial", "searched": {"PET-MAD": {"starts": 114, "forms": 6, "paths": 131}, "r²SCAN": {"forms": 1, "paths": 1, "further_tops_looked_at": 2}}, "forms": [{"form": "A", "O_atom_farthest_off_a_site": {"neighbours_A": {"Hf": [2.06, 2.11, 2.18], "O": [2.35, 2.4, 2.53, 2.58, 2.6]}, "next_atom_beyond_those_A": 2.7, "Voronoi_volume_A3": 11.4, "from_the_nearest_O_site_A": 1.44, "Bader_charge_e": -1.31}, "host_atoms_well_off_their_sites": 2, "levels": {"r²SCAN": {"highest_filled": {"eV": 0.46, "share_near_the_defect": 0.81}, "lowest_empty": {"eV": 4.62, "share_near_the_defect": 0.01}}, "HSE06": {"highest_filled": {"eV": 0.46, "share_near_the_defect": 0.82}, "lowest_empty": {"eV": 5.72, "share_near_the_defect": 0.01}}}, "over_the_lowest_form_eV": {"r²SCAN": 0.0}}], "main_hops": [{"hop": 1, "between_forms": ["A", "A"], "atoms_that_move_A": [["O", 1.08], ["O", 1.01]], "O_at_the_top": {"neighbours_A": {"Hf": [2.1, 2.13, 2.15], "O": [2.34, 2.42, 2.61]}, "next_atom_beyond_those_A": 2.65, "Voronoi_volume_A3": 11.8, "Bader_charge_e": -1.33}, "levels": {"r²SCAN": {"highest_filled": {"eV": 0.52, "share_near_the_defect": 0.86}, "lowest_empty": {"eV": 4.62, "share_near_the_defect": 0.03}}, "HSE06": {"highest_filled": {"eV": 0.53, "share_near_the_defect": 0.87}, "lowest_empty": {"eV": 5.72, "share_near_the_defect": 0.03}}}, "top_over_its_two_ends_eV": {"r²SCAN": [0.23, 0.23]}, "top_over_the_lowest_form_eV": {"r²SCAN": 0.23}}], "lowest_route_in_any_direction": {"hops_in_a_repeat": 2, "repeat_A": 5.29, "highest_hop": 1, "migration_barrier_eV": {"r²SCAN": 0.23, "HSE06": 0.24, "DD-PBE0": 0.24, "PBEsol": 0.22}}}], "at_the_boundary": [{"defect": "the O interstitial", "searched": {"PET-MAD": {"starts": 312, "forms": 102, "paths": 156}, "r²SCAN": {"forms": 10, "paths": 5, "further_tops_looked_at": 2}}, "forms": [{"form": "A", "O_atom_farthest_off_a_site": {"height_A": 0.56, "neighbours_A": {"Hf": [2.13, 2.24, 2.33, 2.34, 2.77], "O": [2.3, 2.42, 2.48, 2.55, 2.63, 2.68, 2.74, 2.79]}, "next_atom_beyond_those_A": 3.19, "Voronoi_volume_A3": 10.9, "from_the_nearest_O_site_A": 1.65, "Bader_charge_e": -1.34}, "host_atoms_well_off_their_sites": 2, "levels": {"r²SCAN": {"highest_filled": {"eV": 0.14, "share_near_the_defect": 0.68}, "lowest_empty": {"eV": 4.32, "share_near_the_defect": 0.0}}, "HSE06": {"highest_filled": {"eV": 0.11, "share_near_the_defect": 0.64}, "lowest_empty": {"eV": 5.4, "share_near_the_defect": 0.0}}}, "over_the_lowest_form_eV": {"r²SCAN": 0.0}}, {"form": "B", "O_atom_farthest_off_a_site": {"height_A": 0.49, "neighbours_A": {"Hf": [2.13, 2.25, 2.3, 2.34, 2.79], "O": [2.3, 2.43, 2.47, 2.55, 2.64, 2.7, 2.74, 2.78]}, "next_atom_beyond_those_A": 3.23, "Voronoi_volume_A3": 10.9, "from_the_nearest_O_site_A": 1.63, "Bader_charge_e": -1.34}, "host_atoms_well_off_their_sites": 2, "levels": {"r²SCAN": {"highest_filled": {"eV": 0.15, "share_near_the_defect": 0.69}, "lowest_empty": {"eV": 4.31, "share_near_the_defect": 0.0}}}, "over_the_lowest_form_eV": {"r²SCAN": 0.1}}, {"form": "C", "O_atom_farthest_off_a_site": {"height_A": 0.57, "neighbours_A": {"Hf": [2.05, 2.06, 2.17]}, "next_atom_beyond_those_A": 2.41, "Voronoi_volume_A3": 11.9, "from_the_nearest_O_site_A": 1.32, "Bader_charge_e": -1.32}, "host_atoms_well_off_their_sites": 2, "levels": {"r²SCAN": {"highest_filled": {"eV": 0.52, "share_near_the_defect": 0.8}, "lowest_empty": {"eV": 4.3, "share_near_the_defect": 0.0}}}, "over_the_lowest_form_eV": {"r²SCAN": 0.25}}, {"form": "D", "O_atom_farthest_off_a_site": {"height_A": 1.69, "neighbours_A": {"Hf": [2.03, 2.18]}, "next_atom_beyond_those_A": 2.42, "Voronoi_volume_A3": 12.9, "from_the_nearest_O_site_A": 1.55, "Bader_charge_e": -1.34}, "host_atoms_well_off_their_sites": 3, "levels": {"r²SCAN": {"highest_filled": {"eV": 0.39, "share_near_the_defect": 0.84}, "lowest_empty": {"eV": 4.29, "share_near_the_defect": 0.0}}}, "over_the_lowest_form_eV": {"r²SCAN": 0.28}}, {"form": "E", "O_atom_farthest_off_a_site": {"height_A": 1.94, "neighbours_A": {"Hf": [2.08, 2.09, 2.21], "O": [2.42, 2.56, 2.56, 2.65]}, "next_atom_beyond_those_A": 2.98, "Voronoi_volume_A3": 13.2, "from_the_nearest_O_site_A": 1.4, "Bader_charge_e": -1.35}, "host_atoms_well_off_their_sites": 2, "levels": {"r²SCAN": {"highest_filled": {"eV": 0.52, "share_near_the_defect": 0.84}, "lowest_empty": {"eV": 4.32, "share_near_the_defect": 0.0}}}, "over_the_lowest_form_eV": {"r²SCAN": 0.48}}, {"form": "F", "O_atom_farthest_off_a_site": {"height_A": 1.85, "neighbours_A": {"Hf": [2.08, 2.09, 2.24], "O": [2.42, 2.55, 2.56, 2.66]}, "next_atom_beyond_those_A": 2.98, "Voronoi_volume_A3": 13.3, "from_the_nearest_O_site_A": 1.41, "Bader_charge_e": -1.35}, "host_atoms_well_off_their_sites": 2, "levels": {"r²SCAN": {"highest_filled": {"eV": 0.54, "share_near_the_defect": 0.85}, "lowest_empty": {"eV": 4.32, "share_near_the_defect": 0.0}}}, "over_the_lowest_form_eV": {"r²SCAN": 0.53}}, {"form": "G", "O_atom_farthest_off_a_site": {"height_A": 2.11, "neighbours_A": {"Hf": [2.15, 2.17, 2.18]}, "next_atom_beyond_those_A": 2.4, "Voronoi_volume_A3": 11.1, "from_the_nearest_O_site_A": 1.58, "Bader_charge_e": -1.33}, "host_atoms_well_off_their_sites": 2, "levels": {"r²SCAN": {"highest_filled": {"eV": 0.35, "share_near_the_defect": 0.8}, "lowest_empty": {"eV": 4.32, "share_near_the_defect": 0.0}}}, "over_the_lowest_form_eV": {"r²SCAN": 1.15}}, {"form": "H", "O_atom_farthest_off_a_site": {"height_A": 2.16, "neighbours_A": {"Hf": [2.15, 2.16, 2.17, 2.69], "O": [2.38, 2.41, 2.44, 2.5]}, "next_atom_beyond_those_A": 2.73, "Voronoi_volume_A3": 11.1, "from_the_nearest_O_site_A": 1.57, "Bader_charge_e": -1.33}, "host_atoms_well_off_their_sites": 2, "levels": {"r²SCAN": {"highest_filled": {"eV": 0.4, "share_near_the_defect": 0.8}, "lowest_empty": {"eV": 4.33, "share_near_the_defect": 0.0}}}, "over_the_lowest_form_eV": {"r²SCAN": 1.21}}], "main_hops": [{"hop": 1, "between_forms": ["A", "C"], "atoms_that_move_A": [["O", 1.01]], "O_at_the_top": {"height_A": 1.78, "neighbours_A": {"Hf": [2.04, 2.16, 2.23], "O": [2.4, 2.5, 2.52]}, "next_atom_beyond_those_A": 2.69, "Voronoi_volume_A3": 12.6, "Bader_charge_e": -1.34}, "levels": {"r²SCAN": {"highest_filled": {"eV": 0.43, "share_near_the_defect": 0.92}, "lowest_empty": {"eV": 4.3, "share_near_the_defect": 0.0}}, "HSE06": {"highest_filled": {"eV": 0.44, "share_near_the_defect": 0.92}, "lowest_empty": {"eV": 5.39, "share_near_the_defect": 0.0}}}, "top_over_its_two_ends_eV": {"r²SCAN": [0.29, 0.04]}, "top_over_the_lowest_form_eV": {"r²SCAN": 0.29}}, {"hop": 2, "between_forms": ["C", "A"], "atoms_that_move_A": [["O", 1.38], ["O", 1.19], ["O", 1.04]], "O_at_the_top": {"height_A": 1.77, "neighbours_A": {"Hf": [2.12, 2.17, 2.29], "O": [2.43, 2.58, 2.59]}, "next_atom_beyond_those_A": 2.69, "Voronoi_volume_A3": 12.7, "Bader_charge_e": -1.36}, "levels": {"r²SCAN": {"highest_filled": {"eV": 0.21, "share_near_the_defect": 0.9}, "lowest_empty": {"eV": 4.29, "share_near_the_defect": 0.0}}, "HSE06": {"highest_filled": {"eV": 0.22, "share_near_the_defect": 0.91}, "lowest_empty": {"eV": 5.38, "share_near_the_defect": 0.0}}}, "top_over_its_two_ends_eV": {"r²SCAN": [0.05, 0.29]}, "top_over_the_lowest_form_eV": {"r²SCAN": 0.29}}, {"hop": 3, "between_forms": ["B", "A"], "atoms_that_move_A": [["O", 2.45], ["O", 2.25], ["O", 1.4], ["O", 0.87], ["O", 0.86]], "O_at_the_top": {"height_A": 0.3, "neighbours_A": {"Hf": [1.97, 2.03, 2.06]}, "next_atom_beyond_those_A": 2.39, "Voronoi_volume_A3": 10.4, "Bader_charge_e": -1.32}, "levels": {"r²SCAN": {"highest_filled": {"eV": 0.39, "share_near_the_defect": 0.93}, "lowest_empty": {"eV": 4.31, "share_near_the_defect": 0.0}}}, "top_over_its_two_ends_eV": {"r²SCAN": [1.2, 1.3]}, "top_over_the_lowest_form_eV": {"r²SCAN": 1.3}}, {"hop": 4, "between_forms": ["A", "B"], "atoms_that_move_A": [["O", 2.44], ["O", 2.26], ["O", 1.51], ["O", 0.96], ["O", 0.86]], "O_at_the_top": {"height_A": 0.38, "neighbours_A": {"Hf": [1.97, 2.03, 2.07]}, "next_atom_beyond_those_A": 2.4, "Voronoi_volume_A3": 10.4, "Bader_charge_e": -1.32}, "levels": {"r²SCAN": {"highest_filled": {"eV": 0.41, "share_near_the_defect": 0.92}, "lowest_empty": {"eV": 4.31, "share_near_the_defect": 0.0}}, "HSE06": {"highest_filled": {"eV": 0.42, "share_near_the_defect": 0.92}, "lowest_empty": {"eV": 5.4, "share_near_the_defect": 0.0}}}, "top_over_its_two_ends_eV": {"r²SCAN": [1.37, 1.28]}, "top_over_the_lowest_form_eV": {"r²SCAN": 1.37}}], "lowest_route_along_[001]": {"hops_in_a_repeat": 2, "repeat_A": {"[001]": 5.3, "normal to [001]": 0.0}, "highest_hop": 2, "migration_barrier_eV": {"r²SCAN": 0.29, "HSE06": 0.32, "DD-PBE0": 0.32, "PBEsol": 0.33}}, "lowest_route_along_the_normal_to_[001]": {"hops_in_a_repeat": 2, "repeat_A": {"[001]": 3.61, "normal to [001]": 11.34}, "highest_hop": 4, "migration_barrier_eV": {"r²SCAN": 1.37, "HSE06": 1.41, "DD-PBE0": 1.39, "PBEsol": 1.43}}}], "result": {"in the perfect crystal": {"migration_barrier_eV": {"r²SCAN": 0.23, "HSE06": 0.24, "DD-PBE0": 0.24, "PBEsol": 0.22}}, "along [001]": {"migration_barrier_eV": {"r²SCAN": 0.29, "HSE06": 0.32, "DD-PBE0": 0.32, "PBEsol": 0.33}}, "along the normal to [001]": {"migration_barrier_eV": {"r²SCAN": 1.37, "HSE06": 1.41, "DD-PBE0": 1.39, "PBEsol": 1.43}}, "easiest_direction_less_the_perfect_crystal_eV": {"r²SCAN": 0.07, "HSE06": 0.08, "DD-PBE0": 0.08, "PBEsol": 0.11}, "agreement": "The methods agree on the sign. In r²SCAN, HSE06, DD-PBE0 and PBEsol the migration barrier is higher along the boundary. They span 0.04 eV, or 36% of the largest. A charged cell gives no segregation energy, so this doesn't say whether the boundary carries more or less than the crystal. A barrier can be higher only because the defect is bound.", "log10_rates": {"about": "The common logarithm of (kT/h) exp(−E/kT), per second, with that migration barrier as E. The prefactor is assumed, and entropies and correlation are left out, so it may be off by a few powers of ten. It's for a defect that is already there.", "at_400_C": {"easiest direction": {"r²SCAN": 11.0, "HSE06": 10.8, "DD-PBE0": 10.8, "PBEsol": 10.7, "spread": 0.3}, "perfect crystal": {"r²SCAN": 11.4, "HSE06": 11.4, "DD-PBE0": 11.4, "PBEsol": 11.5, "spread": 0.1}}, "at_1000_C": {"easiest direction": {"r²SCAN": 12.3, "HSE06": 12.2, "DD-PBE0": 12.2, "PBEsol": 12.1, "spread": 0.2}, "perfect crystal": {"r²SCAN": 12.5, "HSE06": 12.5, "DD-PBE0": 12.5, "PBEsol": 12.6, "spread": 0.1}}}}, "structures": {"of": "the O interstitial, at the boundary, relaxed in r²SCAN", "cell_A": [[10.5898, 0.0, 0.0], [3.612, 11.3405, 0.0], [-0.8405, 4.4799, 29.9978]], "boundary_at_z_A": 15.0, "symbols": "Hf Hf Hf Hf Hf Hf Hf Hf Hf Hf Hf Hf Hf Hf Hf Hf O O O O O O O O O O O O O O O O O O O O O O O O Hf Hf Hf Hf Hf Hf Hf Hf Hf Hf Hf Hf Hf Hf Hf Hf Hf Hf Hf Hf Hf Hf Hf Hf Hf Hf Hf Hf Hf Hf Hf Hf Hf Hf Hf Hf Hf Hf Hf Hf Hf Hf Hf Hf Hf Hf Hf Hf Hf Hf Hf Hf Hf Hf Hf Hf Hf Hf Hf Hf Hf Hf Hf Hf Hf Hf Hf Hf Hf Hf Hf Hf Hf Hf Hf Hf Hf Hf Hf Hf Hf Hf Hf Hf Hf Hf Hf Hf O O O O O O O O O O O O O O O O O O O O O O O O O O O O O O O O O O O O O O O O O O O O O O O O O O O O O O O O O O O O O O O O O O O O O O O O O O O O O O O O O O O O O O O O O O O O O O O O O O O O O O O O O O O O O O O O O O O O O O O O O O O O O O O O O O O O O O O O O O O O O O O O O O O O O O O O O O O O O O O O O O O O O O O O O O O O O O O O O O O O O O O O O", "lowest_form_A": [[0.46, 10.35, 0.44], [4.08, 4.26, 0.66], [-0.24, 14.4, 26.97], [3.11, 9.18, 27.17], [3.9, 4.42, 28.61], [0.79, 6.76, 28.68], [2.59, 12.42, 28.95], [0.41, 10.09, 28.98], [5.76, 10.35, 0.44], [9.38, 4.26, 0.66], [5.06, 14.4, 26.97], [8.4, 9.18, 27.17], [9.2, 4.42, 28.61], [6.08, 6.76, 28.68], [7.89, 12.42, 28.95], [5.71, 10.09, 28.98], [2.01, 7.08, 0.16], [3.77, 0.3, 0.28], [-0.56, 10.45, 27.31], [-0.64, 5.9, 27.46], [2.04, 5.28, 27.78], [1.98, 10.88, 27.85], [-1.56, 14.29, 28.65], [1.05, 13.99, 28.79], [-0.76, 8.33, 28.82], [1.92, 8.63, 28.96], [0.17, 5.19, 29.76], [-1.45, 10.94, 29.84], [7.3, 7.08, 0.16], [9.06, 0.3, 0.28], [4.74, 10.45, 27.31], [4.65, 5.9, 27.46], [7.33, 5.28, 27.78], [7.27, 10.88, 27.85], [3.73, 14.29, 28.65], [6.34, 13.99, 28.79], [4.54, 8.33, 28.82], [7.22, 8.63, 28.96], [5.46, 5.19, 29.76], [3.85, 10.94, 29.84], [0.46, 7.26, 1.59], [3.9, 1.3, 2.07], [1.39, 3.45, 2.53], [3.11, 8.95, 2.92], [-0.44, 11.63, 3.93], [3.1, 5.76, 4.22], [0.51, 7.98, 4.88], [4.01, 2.13, 5.31], [0.46, 4.8, 6.15], [2.26, 10.25, 6.54], [1.37, 1.14, 7.22], [3.15, 6.59, 7.6], [-0.4, 9.26, 8.45], [3.11, 3.42, 8.88], [0.51, 5.64, 9.51], [2.34, 11.11, 9.84], [0.46, 2.46, 10.8], [2.25, 7.97, 11.18], [-0.28, 10.03, 11.72], [3.07, 4.26, 12.2], [-0.37, 6.9, 13.09], [1.47, 12.34, 13.38], [2.4, 5.69, 14.82], [0.58, 3.34, 14.29], [1.94, 9.0, 15.07], [-1.12, 11.38, 15.16], [-0.35, 6.53, 16.56], [1.39, 12.84, 16.77], [-0.38, 9.65, 17.69], [3.22, 4.38, 18.3], [-1.24, 13.52, 18.65], [2.27, 8.03, 19.07], [0.56, 5.34, 20.13], [2.3, 11.21, 20.32], [-0.42, 8.99, 21.02], [3.11, 3.54, 21.52], [-0.34, 12.23, 22.24], [3.17, 6.79, 22.73], [0.46, 4.55, 23.44], [2.2, 10.42, 23.65], [0.46, 7.74, 24.69], [2.35, 13.56, 25.1], [-0.44, 11.44, 25.51], [3.11, 6.08, 26.03], [5.76, 7.26, 1.59], [9.2, 1.3, 2.07], [6.69, 3.45, 2.53], [8.4, 8.95, 2.93], [4.86, 11.63, 3.93], [8.4, 5.76, 4.22], [5.81, 7.98, 4.88], [9.3, 2.12, 5.31], [5.75, 4.8, 6.15], [7.54, 10.25, 6.54], [6.66, 1.14, 7.23], [8.44, 6.59, 7.6], [4.91, 9.27, 8.45], [8.37, 3.42, 8.88], [5.8, 5.63, 9.56], [7.66, 11.09, 9.86], [5.76, 2.42, 10.85], [7.59, 7.89, 11.25], [5.02, 10.14, 11.67], [8.37, 4.07, 12.19], [4.85, 7.19, 13.06], [6.72, 12.44, 13.4], [7.63, 5.64, 14.8], [5.12, 3.56, 14.67], [7.31, 9.03, 14.94], [4.12, 11.31, 15.17], [4.98, 6.64, 16.6], [6.65, 12.86, 16.8], [4.93, 9.66, 17.72], [8.52, 4.33, 18.3], [4.04, 13.51, 18.69], [7.58, 8.01, 19.07], [5.87, 5.35, 20.13], [7.6, 11.22, 20.32], [4.88, 8.99, 21.03], [8.41, 3.54, 21.53], [4.95, 12.22, 22.26], [8.47, 6.79, 22.73], [5.75, 4.55, 23.44], [7.5, 10.42, 23.65], [5.75, 7.74, 24.69], [7.65, 13.56, 25.1], [4.86, 11.44, 25.51], [8.4, 6.08, 26.03], [2.59, 2.71, 0.94], [-0.97, 8.77, 1.01], [-0.14, 2.72, 1.26], [0.64, 5.1, 1.41], [1.51, 9.07, 1.62], [0.42, 11.46, 2.14], [3.2, 4.77, 2.4], [3.13, 10.99, 2.82], [-0.89, 7.19, 3.24], [1.76, 7.2, 3.26], [0.08, 2.03, 3.59], [2.71, 2.07, 3.62], [-0.43, 9.56, 4.02], [1.33, 4.58, 4.26], [2.25, 9.19, 4.76], [3.98, 4.16, 5.11], [0.89, 11.75, 5.57], [3.52, 11.7, 5.66], [-0.78, 6.54, 5.76], [1.88, 6.48, 5.86], [0.48, 2.76, 6.33], [0.5, 9.03, 6.62], [3.12, 2.36, 7.11], [3.16, 8.63, 7.37], [1.73, 4.89, 7.85], [4.39, 4.86, 7.95], [-1.6, 11.02, 8.08], [1.04, 10.99, 8.15], [-0.38, 7.22, 8.56], [1.36, 2.2, 8.96], [2.25, 6.84, 9.39], [4.04, 1.82, 9.7], [0.9, 9.34, 10.1], [3.54, 9.37, 10.12], [1.84, 4.15, 10.46], [4.47, 4.22, 10.49], [-1.2, 11.69, 10.92], [0.4, 6.72, 11.21], [1.53, 11.21, 11.64], [1.8, 2.5, 12.45], [3.16, 6.36, 11.96], [3.76, 8.75, 12.49], [4.51, 2.62, 12.64], [1.08, 8.56, 12.84], [-0.19, 11.06, 13.45], [1.27, 5.01, 13.14], [4.37, 5.26, 13.7], [2.52, 10.64, 14.06], [0.84, 7.15, 14.88], [3.51, 7.49, 14.92], [0.21, 13.01, 15.0], [2.8, 12.96, 15.08], [0.74, 4.77, 15.72], [0.54, 10.24, 15.9], [3.24, 9.97, 16.41], [3.28, 5.44, 16.56], [4.48, 2.99, 17.18], [1.06, 8.09, 17.27], [1.94, 2.98, 17.48], [-0.46, 11.88, 17.51], [3.86, 7.9, 17.76], [-0.23, 5.47, 18.29], [2.26, 12.16, 18.53], [2.33, 5.99, 19.12], [0.96, 9.78, 19.38], [3.62, 9.76, 19.44], [1.76, 3.62, 19.83], [4.43, 3.58, 19.84], [0.52, 7.41, 20.22], [-1.19, 12.39, 20.38], [3.14, 7.82, 20.98], [1.45, 12.85, 21.28], [-0.76, 5.26, 21.8], [0.87, 10.45, 21.88], [1.89, 5.31, 21.93], [3.53, 10.52, 22.02], [-0.38, 14.25, 22.51], [-0.39, 7.98, 22.83], [2.28, 14.7, 23.41], [2.22, 8.35, 23.6], [-1.64, 12.2, 23.97], [1.02, 12.15, 23.99], [-0.88, 5.99, 24.37], [1.75, 5.98, 24.41], [0.46, 9.79, 24.76], [-1.13, 14.89, 25.24], [3.05, 10.27, 25.46], [-1.15, 7.89, 25.99], [1.63, 15.23, 26.25], [0.82, 12.85, 26.34], [1.67, 7.59, 26.62], [-1.74, 12.84, 26.68], [7.88, 2.71, 0.94], [4.32, 8.77, 1.01], [5.16, 2.72, 1.26], [5.94, 5.1, 1.41], [6.8, 9.07, 1.62], [5.72, 11.46, 2.14], [8.49, 4.77, 2.4], [8.42, 10.99, 2.83], [4.41, 7.19, 3.24], [7.06, 7.2, 3.26], [5.38, 2.03, 3.59], [8.01, 2.07, 3.62], [4.86, 9.56, 4.02], [6.62, 4.58, 4.26], [7.55, 9.19, 4.77], [9.28, 4.16, 5.11], [6.19, 11.74, 5.57], [8.82, 11.7, 5.67], [4.52, 6.54, 5.76], [7.18, 6.48, 5.86], [5.78, 2.76, 6.33], [5.8, 9.03, 6.62], [8.41, 2.36, 7.12], [8.42, 8.63, 7.4], [7.01, 4.91, 7.88], [9.68, 4.84, 7.94], [3.7, 11.03, 8.06], [6.34, 10.99, 8.16], [4.92, 7.23, 8.63], [6.65, 2.19, 8.97], [7.6, 6.8, 9.46], [9.31, 1.83, 9.71], [6.23, 9.36, 10.14], [8.84, 9.33, 10.17], [7.11, 4.16, 10.47], [9.77, 4.2, 10.48], [4.09, 11.76, 10.87], [5.81, 6.67, 11.33], [6.74, 11.44, 11.6], [7.36, 2.25, 12.13], [8.33, 6.22, 12.27], [9.12, 8.56, 12.53], [9.83, 2.57, 12.65], [6.39, 8.71, 12.81], [5.07, 11.14, 13.42], [6.79, 4.24, 13.57], [9.41, 4.78, 13.92], [7.84, 10.72, 13.98], [6.16, 7.19, 14.8], [8.83, 7.38, 14.91], [5.4, 12.94, 15.08], [8.03, 12.9, 15.13], [5.98, 4.92, 15.87], [5.8, 10.12, 15.83], [8.57, 9.95, 16.31], [8.54, 5.34, 16.52], [9.75, 2.92, 17.31], [6.35, 8.08, 17.33], [7.23, 2.97, 17.44], [4.88, 11.85, 17.55], [9.16, 7.86, 17.73], [5.05, 5.53, 18.33], [7.56, 12.22, 18.53], [7.65, 5.98, 19.13], [6.27, 9.8, 19.39], [8.91, 9.75, 19.41], [7.06, 3.6, 19.81], [9.73, 3.59, 19.89], [5.84, 7.41, 20.24], [4.09, 12.39, 20.41], [8.44, 7.82, 20.99], [6.75, 12.85, 21.28], [4.53, 5.25, 21.79], [6.17, 10.45, 21.88], [7.18, 5.3, 21.94], [8.82, 10.53, 22.0], [4.92, 14.25, 22.52], [4.9, 7.97, 22.84], [7.58, 14.7, 23.41], [7.51, 8.35, 23.6], [3.66, 12.2, 23.98], [6.32, 12.14, 23.99], [4.41, 5.99, 24.36], [7.04, 5.98, 24.41], [5.75, 9.79, 24.76], [4.16, 14.9, 25.24], [8.34, 10.27, 25.46], [4.15, 7.88, 25.99], [6.92, 15.23, 26.25], [6.11, 12.85, 26.33], [6.96, 7.59, 26.62], [3.56, 12.84, 26.68], [2.89, 3.66, 14.44]], "top_of_the_easiest_route_A": [[0.46, 10.35, 0.44], [4.08, 4.26, 0.66], [-0.24, 14.4, 26.97], [3.11, 9.18, 27.17], [3.9, 4.42, 28.61], [0.79, 6.76, 28.68], [2.59, 12.42, 28.95], [0.41, 10.09, 28.98], [5.76, 10.35, 0.44], [9.38, 4.26, 0.66], [5.06, 14.4, 26.97], [8.4, 9.18, 27.17], [9.2, 4.42, 28.61], [6.08, 6.76, 28.68], [7.89, 12.42, 28.95], [5.71, 10.09, 28.98], [2.01, 7.08, 0.16], [3.77, 0.3, 0.28], [-0.56, 10.45, 27.31], [-0.64, 5.9, 27.46], [2.04, 5.28, 27.78], [1.98, 10.88, 27.85], [-1.56, 14.29, 28.65], [1.05, 13.99, 28.79], [-0.76, 8.33, 28.82], [1.92, 8.63, 28.96], [0.17, 5.19, 29.76], [-1.45, 10.94, 29.84], [7.3, 7.08, 0.16], [9.06, 0.3, 0.28], [4.74, 10.45, 27.31], [4.65, 5.9, 27.46], [7.33, 5.28, 27.78], [7.27, 10.88, 27.85], [3.73, 14.29, 28.65], [6.34, 13.99, 28.79], [4.54, 8.33, 28.82], [7.22, 8.63, 28.96], [5.46, 5.19, 29.76], [3.85, 10.94, 29.84], [0.47, 7.26, 1.59], [3.91, 1.29, 2.07], [1.39, 3.45, 2.53], [3.12, 8.94, 2.92], [-0.43, 11.62, 3.94], [3.11, 5.75, 4.22], [0.52, 7.97, 4.88], [4.02, 2.11, 5.31], [0.47, 4.79, 6.15], [2.27, 10.23, 6.54], [1.38, 1.12, 7.22], [3.18, 6.56, 7.6], [-0.38, 9.24, 8.45], [3.12, 3.39, 8.88], [0.51, 5.61, 9.52], [2.37, 11.08, 9.83], [0.48, 2.41, 10.79], [2.26, 7.93, 11.17], [-0.27, 10.02, 11.71], [3.08, 4.15, 12.18], [-0.29, 7.0, 13.09], [1.49, 12.3, 13.37], [2.32, 5.72, 14.7], [0.34, 3.42, 14.54], [1.97, 9.04, 15.21], [-1.15, 11.43, 15.14], [-0.37, 6.61, 16.58], [1.32, 12.79, 16.77], [-0.39, 9.74, 17.72], [3.18, 4.39, 18.25], [-1.29, 13.56, 18.68], [2.28, 8.06, 19.07], [0.55, 5.36, 20.11], [2.29, 11.23, 20.32], [-0.42, 9.01, 21.03], [3.09, 3.56, 21.51], [-0.35, 12.24, 22.24], [3.16, 6.79, 22.73], [0.45, 4.55, 23.43], [2.19, 10.43, 23.65], [0.45, 7.75, 24.68], [2.35, 13.57, 25.1], [-0.44, 11.44, 25.51], [3.1, 6.08, 26.03], [5.76, 7.26, 1.59], [9.2, 1.3, 2.07], [6.69, 3.45, 2.53], [8.41, 8.94, 2.93], [4.86, 11.62, 3.93], [8.4, 5.75, 4.22], [5.82, 7.97, 4.88], [9.31, 2.11, 5.32], [5.77, 4.78, 6.16], [7.56, 10.23, 6.55], [6.67, 1.12, 7.23], [8.46, 6.57, 7.61], [4.93, 9.24, 8.46], [8.39, 3.4, 8.89], [5.83, 5.6, 9.57], [7.68, 11.07, 9.86], [5.8, 2.4, 10.86], [7.6, 7.85, 11.28], [5.04, 10.08, 11.67], [8.45, 4.01, 12.22], [4.84, 7.09, 13.12], [6.7, 12.41, 13.37], [7.65, 5.61, 14.79], [5.37, 3.47, 14.6], [7.32, 9.02, 14.89], [4.15, 11.3, 15.17], [4.95, 6.6, 16.57], [6.62, 12.86, 16.8], [4.96, 9.65, 17.73], [8.49, 4.34, 18.28], [4.01, 13.52, 18.66], [7.58, 8.02, 19.07], [5.84, 5.36, 20.12], [7.58, 11.24, 20.32], [4.88, 9.0, 21.04], [8.39, 3.56, 21.52], [4.94, 12.24, 22.25], [8.46, 6.79, 22.73], [5.74, 4.55, 23.43], [7.49, 10.43, 23.65], [5.75, 7.75, 24.69], [7.65, 13.57, 25.1], [4.85, 11.44, 25.51], [8.4, 6.08, 26.03], [2.59, 2.71, 0.94], [-0.97, 8.77, 1.01], [-0.14, 2.72, 1.26], [0.65, 5.1, 1.41], [1.51, 9.07, 1.62], [0.42, 11.46, 2.14], [3.2, 4.76, 2.4], [3.13, 10.99, 2.83], [-0.88, 7.18, 3.24], [1.77, 7.19, 3.26], [0.09, 2.02, 3.59], [2.72, 2.06, 3.62], [-0.42, 9.55, 4.01], [1.34, 4.57, 4.26], [2.26, 9.17, 4.77], [3.99, 4.15, 5.12], [0.91, 11.74, 5.57], [3.53, 11.69, 5.66], [-0.77, 6.52, 5.76], [1.89, 6.47, 5.86], [0.5, 2.74, 6.32], [0.5, 9.03, 6.61], [3.15, 2.33, 7.12], [3.16, 8.6, 7.39], [1.75, 4.88, 7.84], [4.41, 4.82, 7.96], [-1.58, 11.0, 8.08], [1.06, 10.97, 8.14], [-0.33, 7.2, 8.52], [1.38, 2.19, 8.94], [2.33, 6.77, 9.45], [4.06, 1.8, 9.72], [0.94, 9.33, 10.09], [3.56, 9.33, 10.11], [1.84, 4.18, 10.45], [4.49, 4.19, 10.52], [-1.17, 11.68, 10.92], [0.38, 6.78, 11.14], [1.56, 11.21, 11.64], [2.0, 2.35, 12.16], [2.92, 6.28, 12.29], [3.8, 8.63, 12.43], [4.55, 2.6, 12.68], [1.06, 8.6, 12.76], [-0.15, 11.03, 13.49], [2.45, 3.75, 14.18], [4.34, 5.13, 13.8], [2.58, 10.56, 14.05], [0.86, 7.27, 14.89], [3.53, 7.5, 14.92], [0.06, 13.17, 14.96], [2.72, 12.85, 15.11], [0.67, 4.92, 15.82], [0.69, 10.54, 16.0], [3.31, 9.96, 16.44], [3.24, 5.42, 16.46], [4.44, 2.98, 17.2], [1.06, 8.23, 17.23], [1.89, 2.99, 17.42], [-0.57, 11.92, 17.53], [3.86, 7.89, 17.76], [-0.26, 5.51, 18.31], [2.22, 12.18, 18.52], [2.3, 6.02, 19.08], [0.96, 9.81, 19.4], [3.63, 9.77, 19.44], [1.74, 3.63, 19.8], [4.39, 3.62, 19.83], [0.52, 7.43, 20.21], [-1.22, 12.42, 20.4], [3.13, 7.82, 20.98], [1.44, 12.86, 21.28], [-0.78, 5.26, 21.79], [0.86, 10.46, 21.89], [1.87, 5.32, 21.92], [3.52, 10.54, 22.02], [-0.38, 14.26, 22.52], [-0.39, 7.98, 22.83], [2.27, 14.71, 23.4], [2.21, 8.36, 23.6], [-1.64, 12.2, 23.97], [1.02, 12.15, 23.99], [-0.89, 6.0, 24.36], [1.75, 5.99, 24.4], [0.46, 9.79, 24.76], [-1.13, 14.9, 25.24], [3.04, 10.27, 25.46], [-1.15, 7.89, 25.99], [1.62, 15.23, 26.24], [0.82, 12.85, 26.34], [1.67, 7.59, 26.62], [-1.74, 12.84, 26.68], [7.88, 2.71, 0.94], [4.32, 8.76, 1.01], [5.16, 2.72, 1.26], [5.94, 5.1, 1.41], [6.8, 9.07, 1.63], [5.72, 11.46, 2.13], [8.49, 4.76, 2.4], [8.42, 10.99, 2.83], [4.41, 7.18, 3.25], [7.06, 7.19, 3.27], [5.39, 2.02, 3.59], [8.01, 2.07, 3.62], [4.88, 9.55, 4.02], [6.63, 4.57, 4.27], [7.56, 9.17, 4.78], [9.29, 4.15, 5.11], [6.2, 11.73, 5.58], [8.83, 11.69, 5.67], [4.54, 6.52, 5.77], [7.19, 6.46, 5.87], [5.79, 2.75, 6.33], [5.8, 9.02, 6.62], [8.42, 2.35, 7.12], [8.42, 8.61, 7.42], [7.03, 4.89, 7.88], [9.69, 4.82, 7.94], [3.72, 11.0, 8.06], [6.35, 10.96, 8.18], [4.97, 7.2, 8.62], [6.66, 2.18, 8.97], [7.65, 6.74, 9.51], [9.32, 1.79, 9.7], [6.26, 9.28, 10.14], [8.86, 9.3, 10.17], [7.14, 4.12, 10.49], [9.78, 4.17, 10.48], [4.13, 11.7, 10.83], [5.8, 6.61, 11.36], [6.79, 11.32, 11.61], [7.39, 2.23, 12.17], [8.43, 6.15, 12.41], [9.07, 8.61, 12.55], [9.92, 2.47, 12.62], [6.4, 8.65, 12.84], [5.08, 11.09, 13.42], [6.72, 4.36, 13.41], [9.06, 4.22, 14.24], [7.85, 10.72, 13.98], [6.16, 7.18, 14.82], [8.88, 7.32, 14.89], [5.37, 12.95, 15.05], [7.97, 12.93, 15.12], [6.03, 4.87, 15.85], [5.88, 10.15, 15.85], [8.7, 9.87, 16.21], [8.5, 5.46, 16.58], [9.73, 2.93, 17.23], [6.35, 8.06, 17.33], [7.21, 2.96, 17.46], [4.86, 11.85, 17.54], [9.19, 7.93, 17.79], [5.02, 5.52, 18.3], [7.5, 12.22, 18.54], [7.63, 5.98, 19.15], [6.28, 9.79, 19.4], [8.92, 9.8, 19.43], [7.02, 3.62, 19.82], [9.71, 3.59, 19.86], [5.81, 7.42, 20.23], [4.08, 12.41, 20.39], [8.43, 7.84, 20.99], [6.73, 12.86, 21.28], [4.52, 5.26, 21.79], [6.16, 10.46, 21.88], [7.17, 5.32, 21.93], [8.81, 10.54, 22.01], [4.9, 14.27, 22.51], [4.89, 7.98, 22.84], [7.56, 14.71, 23.4], [7.5, 8.36, 23.6], [3.65, 12.2, 23.97], [6.31, 12.15, 23.99], [4.4, 6.0, 24.36], [7.04, 5.99, 24.41], [5.75, 9.79, 24.76], [4.16, 14.9, 25.24], [8.34, 10.27, 25.46], [4.14, 7.89, 25.99], [6.92, 15.24, 26.24], [6.11, 12.85, 26.33], [6.96, 7.59, 26.62], [3.56, 12.84, 26.68], [0.67, 5.11, 13.23]]}, "notes_on_the_results": {"doubts": ["For the O interstitial, at the boundary: its highest hop along the normal to [001] moves 5 atoms at once, by 8.0 Å in all, in a cell only 10.6 Å wide, so its barrier may depend on that width."]}, "run_times": ["search for forms and paths on the learned potential PET-MAD (313 atoms): 8,707 s on 16 vCPUs (Intel Xeon).", "r²SCAN relaxations of forms, paths and saddles in the DFT code, 50 runs (313 atoms): 28 to 289 s each on one H100.", "search for forms and paths on the learned potential PET-MAD, 10 runs (241 to 313 atoms): 3 to 6,383 s each on 8 vCPUs (AMD EPYC, Intel Xeon).", "r²SCAN single point, with a search for lower electronic states, in the DFT code, 16 runs (240 to 313 atoms): 27 to 54 s each on one H100.", "HSE06 stresses of the perfect crystal, for its lattice, in the DFT code (12 atoms): 42 s on 16 vCPUs (AMD EPYC).", "HSE06 single point, with a search for lower electronic states, in the DFT code, 7 runs (241 to 313 atoms): 82 to 149 s each on one H100.", "r²SCAN electronic permittivity of the perfect crystal (12 atoms): 29 s on 16 vCPUs (AMD EPYC).", "DD-PBE0 stresses of the perfect crystal, for its lattice, in the DFT code (12 atoms): 34 s on 16 vCPUs (AMD EPYC).", "DD-PBE0 single point, with a search for lower electronic states, in the DFT code, 7 runs (241 to 313 atoms): 95 to 180 s each on one H100.", "PBEsol stresses of the perfect crystal, for its lattice, in the DFT code (12 atoms): 10 s on 16 vCPUs (AMD EPYC).", "PBEsol single point, with a search for lower electronic states, in the DFT code, 7 runs (241 to 313 atoms): 19 to 27 s each on one H100.", "r²SCAN band edges of the perfect crystal (12 atoms): 5 s on 16 vCPUs (AMD EPYC).", "HSE06 band edges of the perfect crystal (12 atoms): 14 s on 16 vCPUs (AMD EPYC).", "DD-PBE0 band edges of the perfect crystal (12 atoms): 16 s on 16 vCPUs (AMD EPYC).", "PBEsol band edges of the perfect crystal (12 atoms): 4 s on 16 vCPUs (AMD EPYC).", "r²SCAN relaxations of forms, paths and saddles in the DFT code, 34 runs (241 atoms): 100 to 4,130 s each on 16 vCPUs (AMD EPYC, Intel Xeon).", "HSE06 single point, with a search for lower electronic states, in the DFT code (240 atoms): 86 s on one H200.", "DD-PBE0 single point, with a search for lower electronic states, in the DFT code (240 atoms): 99 s on one H200.", "PBEsol single point, with a search for lower electronic states, in the DFT code (240 atoms): 21 s on one H200."]}